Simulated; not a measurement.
{"reaction": "RhCl(PF3)2 + SiH(CH3)3 → RhH(PF3)2 + SiCl(CH3)3", "what": "Exchange of ligands in the gas: Cl on Rh changes places with H on the Si of SiH(CH3)3.", "about": "One reaction of two uncharged molecules in the gas. The first is a precursor for atomic layer or chemical vapour deposition, a fragment of one or the product of its earlier exchanges, and the other a co-reactant, etchant, by-product or radical that it may meet. Such reactions run where doses overlap, and are only analogues of those on a surface. The reaction was listed by rule, so the same pair may react faster in another way, and its molecules may never have been made. Each is taken as a monomer, though some, such as BH3 and many of Al's, dimerise. Formulas show which atoms are joined, and no multiple bonds.", "method": {"program": "PySCF 2.15.1, in Gaussian basis sets with density fitting. Elements beyond Kr have scalar-relativistic core potentials, and lighter ones no relativity.", "search": "The learned potential OrbMol-v2 searched each molecule's shapes, conformers and spins. It sought the path from random guesses with the bonds half made, and by drawing the free molecules together, and followed each saddle down on both sides. Isomers of one complex are taken to interconvert freely.", "structures": "The lowest few forms of each molecule and the lowest path's saddles were relaxed in ωB97X-D3(BJ), in def2-TZVP with def2-SVP on C and H. So were that path's intermediates, and the reactants' complex and the deepest one where the potential binds them by over 34 kJ/mol, in one whole spin. That functional also gave the harmonic vibrations (by finite differences), the dipoles, the Mayer bond orders and the Hirshfeld charges, whose free atoms are spherical, spin-restricted Hartree–Fock ones.", "energies": "Single points on those structures in def2-TZVPD, with no counterpoise correction. ωB97M-V is the main method, and each molecule has the spin that is lowest in it. Open shells are unrestricted, and so is a singlet saddle, pair's complex or molecule with a partly filled d shell, where ωB97X-D3(BJ) finds that lower. Those states were tested for stability only in that functional, from which the others start. The d⁰ molecules of Cr, Ru and Os were tested too, unless a doubt says otherwise, but are taken as open shells only where all four functionals prefer that by 8 kJ/mol or more, since exact exchange favours it. Other singlet molecules are restricted and untested. r²SCAN has no exact exchange, and usually puts barriers too low. Spin–orbit coupling is left out, but for the levels of free O, OH and halogen atoms, which are from separate first-order PBE0 runs in our DFT code.", "CCSD(T)": "On restricted Hartree–Fock orbitals with a frozen core, in def2-TZVPP, plus MP2's change on going to def2-QZVPP. It isn't extrapolated to a complete basis. Transition metals' outer s and p shells, and the d shells of Ga to Br and In to I, are correlated in these valence bases with no counterpoise correction, which overbinds their saddles and complexes (by up to 26 kJ/mol, or 39%, in a few tests in MP2).", "thermal_terms": "Ideal gases at 1 bar, of rigid rotors with unscaled harmonic vibrations, each in one conformer. The entropy of modes under about 100 cm⁻¹ is damped by Grimme's formula. All the methods share these terms.", "rates": "Transition-state theory from the free reactants over each saddle, with Eckart's tunnelling. That is in series with their meeting, as hard spheres 5 Å across, and with the products' parting, by detailed balance with such a meeting (or for a single product, with its falling apart at kT/h). They're forward rates, in the limit of high pressure, with any complex in a steady state. An error of 10 kJ/mol changes one eightfold at 300 °C. The shared entropies' error can be tenfold too, and isn't in the spread."}, "known_errors": ["Against measurements on small molecules, ωB97M-V missed three of our five marks. Its reaction enthalpies are off by 7 kJ/mol on average (8%) in 27 cases with no transition metal, which passed, and by 20 (24%) in 14 with one, which missed. Its 16 rates of abstraction are off threefold on average, which passed. Its 12 other rates are off twentyfold, and their changes between like cases by 106%, which missed. The worst are its only two of transition metals: Ti(NMe2)4 with NH3 is ten million times too slow, for no known reason, and Fe(CO)4 with H2, which changes spin, 20,000 times too fast. Its 20 activation energies are off by 7 kJ/mol (42%), which missed. In that order CCSD(T), which lacks that Ti case, is off by 6%, 16%, elevenfold, eightfold and 21%. Four more cases have no calculated rate. Nearly all the rates are of silanes and germanes, and none is of Mo, W, Ru, Rh or Ir, nor of an exchange between centres, a silylation, an addition to an oxo or a transfer of O.", "In 47 random cases with a rate, most of them small, a separate search from other random starts gave one over ten times higher in 1 (2%), by 300,000 times, and over ten times lower in 2.", "DFT refines only the potential's lowest saddle for a stage, unless that fails. "], "molecules": {"RhCl(PF3)2": {"spin": "singlet", "reacting_bonds": ["Rh–Cl 2.26 Å, order 0.86"], "charges_e": ["Rh +0.13"], "dipole_D": 2.99, "symmetry_number": 1}, "SiH(CH3)3": {"spin": "singlet", "reacting_bonds": ["Si–H 1.49 Å, order 0.94"], "charges_e": ["Si +0.36"], "dipole_D": 0.64, "symmetry_number": 3}, "RhH(PF3)2": {"spin": "singlet", "reacting_bonds": ["Rh–H 1.63 Å, order 0.71"], "charges_e": ["Rh +0.07"], "dipole_D": 2.06, "symmetry_number": 1}, "SiCl(CH3)3": {"spin": "singlet", "reacting_bonds": ["Si–Cl 2.08 Å, order 1.09"], "charges_e": ["Si +0.39"], "dipole_D": 2.32, "symmetry_number": 3}}, "reaction_enthalpy_at_298_K_kJ_mol": {"ωB97M-V": -25.0, "PW6B95-D3(BJ)": -17.4, "PBE0-D3(BJ)": -19.0, "r²SCAN-D4": -8.7, "CCSD(T)": -12.1, "range": "16.3 kJ/mol, 99% of their mean size", "signs": "agree"}, "of_which_zero_point_kJ_mol": -3.1, "reaction_entropy_at_298_K_J_mol_K": 4.0, "ωB97M-V_reaction_free_energy_at_1_bar_kJ_mol": {"100 °C": -26.9, "200 °C": -28.0, "300 °C": -29.2, "400 °C": -30.6}, "paths": [{"whole_spin": "singlet", "tries": 128, "path": "The lowest found. A lower one may exist.", "stages": [{"no_saddle_in_DFT": "The potential has one between the reactants' complex and an intermediate. DFT converged no saddle from it.", "electronic_energy_of_the_potentials_saddle_over_the_free_reactants_kJ_mol": {"ωB97M-V": -103.4, "PW6B95-D3(BJ)": -100.5, "PBE0-D3(BJ)": -105.5, "r²SCAN-D4": -106.6, "range": "6.1 kJ/mol, 6% of their mean size", "signs": "agree"}}, {"saddle_between": "an intermediate that of the reacting bonds has only the old Rh–Cl and the new Rh–H and the products' complex, by descents on the potential, whose saddle is like this one", "imaginary_mode_cm-1": "103i", "enthalpy_over_the_free_reactants_at_298_K_kJ_mol": {"ωB97M-V": -67.1, "PW6B95-D3(BJ)": -64.2, "PBE0-D3(BJ)": -68.4, "r²SCAN-D4": -65.6, "range": "4.2 kJ/mol, 6% of their mean size", "signs": "agree"}, "of_which_zero_point_kJ_mol": 2.0, "entropy_at_298_K_J_mol_K": -190.9, "parting": ["Rh–Cl 2.35 Å, order 0.57", "Si–H 3.03 Å, order 0.02"], "forming": ["Rh–H 1.61 Å, order 0.79", "Si–Cl 2.29 Å, order 0.65"], "other_bonds_between_the_two": ["Rh–Si 2.69 Å, order 0.36", "P–H 2.31 Å, order 0.14"], "charge_on_the_first_reactants_atoms_e": -0.04, "structure_Å": "Rh 0.00 0.00 0.00; Cl 1.94 1.12 -0.71; F -2.21 0.19 2.29; P -1.63 -0.70 1.15; F -2.99 -1.06 0.47; F -1.43 -2.01 1.97; F -2.18 0.37 -2.38; P -0.84 -0.36 -2.02; F -0.05 -0.02 -3.32; F -1.28 -1.81 -2.40; C 0.33 3.39 -1.99; H -0.11 2.71 -2.72; H 1.35 3.62 -2.31; H -0.26 4.32 -2.00; Si 0.30 2.66 -0.27; H 0.45 0.23 1.53; C -1.49 2.73 0.29; H -1.75 3.80 0.24; H -1.62 2.40 1.33; H -2.19 2.19 -0.36; C 1.29 3.59 0.99; H 2.30 3.83 0.63; H 0.77 4.53 1.25; H 1.38 3.00 1.91"}], "lowest_complexes_found": [{"what": "the reactants' complex", "enthalpy_over_the_free_reactants_at_298_K_kJ_mol": {"ωB97M-V": -102.3, "PW6B95-D3(BJ)": -100.1, "PBE0-D3(BJ)": -104.2, "r²SCAN-D4": -100.1, "range": "4.1 kJ/mol, 4% of their mean size", "signs": "agree"}, "entropy_at_298_K_J_mol_K": -170.1, "parting": ["Rh–Cl 2.33 Å, order 0.74", "Si–H 1.61 Å, order 0.53"], "forming": ["Rh–H 1.70 Å, order 0.41", "Si–Cl 3.43 Å, order 0.03"], "other_bonds_between_the_two": ["Rh–Si 2.65 Å, order 0.37"], "charge_on_the_first_reactants_atoms_e": -0.11}, {"what": "an intermediate that of the reacting bonds has only the old Rh–Cl and the new Rh–H", "enthalpy_over_the_free_reactants_at_298_K_kJ_mol": {"ωB97M-V": -96.8, "PW6B95-D3(BJ)": -92.5, "PBE0-D3(BJ)": -100.4, "r²SCAN-D4": -106.4, "range": "13.9 kJ/mol, 14% of their mean size", "signs": "agree"}, "entropy_at_298_K_J_mol_K": -180.9, "parting": ["Rh–Cl 2.31 Å, order 0.89", "Si–H 2.72 Å, order 0.03"], "forming": ["Rh–H 1.58 Å, order 0.82", "Si–Cl 3.37 Å, order 0.00"], "other_bonds_between_the_two": ["Rh–Si 2.34 Å, order 0.86"], "charge_on_the_first_reactants_atoms_e": -0.01}, {"what": "the products' complex", "enthalpy_over_the_free_reactants_at_298_K_kJ_mol": {"ωB97M-V": -113.3, "PW6B95-D3(BJ)": -103.8, "PBE0-D3(BJ)": -109.2, "r²SCAN-D4": -101.4, "range": "11.9 kJ/mol, 11% of their mean size", "signs": "agree"}, "entropy_at_298_K_J_mol_K": -157.0, "parting": ["Rh–Cl 2.45 Å, order 0.39", "Si–H 3.17 Å, order 0.00"], "forming": ["Rh–H 1.63 Å, order 0.73", "Si–Cl 2.13 Å, order 0.86"], "other_bonds_between_the_two": ["P–H 2.21 Å, order 0.18"], "charge_on_the_first_reactants_atoms_e": -0.15}]}], "rates": {"°C": [100, 200, 300, 400], "log10_rate_constant_cm3_per_molecule_and_s": {"ωB97M-V": [-9.5, -9.6, -10.2, -10.9], "PW6B95-D3(BJ)": [-9.5, -9.7, -10.4, -11.1], "PBE0-D3(BJ)": [-9.5, -9.6, -10.1, -10.8], "r²SCAN-D4": [-9.6, -9.7, -10.3, -11.0], "range": [0.1, 0.1, 0.3, 0.3]}, "ωB97M-V_log10_chance_per_collision": [0.0, -0.1, -0.7, -1.5], "ωB97M-V_limited_at_300_°C_by": "a saddle", "ωB97M-V_tunnelling_factor_at_the_highest_saddle": [1.0, 1.0, 1.0, 1.0]}, "doubts": ["Some of these results are doubtful; see the notes after them."], "notes_on_the_results": {"doubts": ["A stage of the singlet path has no saddle in DFT, and its rate takes that stage to be no bottleneck.", "Its highest saddle lies below the free reactants in electronic energy, where transition-state theory overstates the rate. No barrier was sought on the way into the complex before it."]}, "run_times": ["search over shapes, conformers and spins, with the learned potential OrbMol-v2, 4 runs (10 to 14 atoms): 17 to 29 s each on 4 vCPUs (AMD EPYC, Intel Xeon).", "ωB97X-D3(BJ) relaxations and vibrations, and single points in four functionals, in PySCF, 2 runs (10 atoms): 844 to 1,721 s each on 16 vCPUs (AMD EPYC).", "ωB97X-D3(BJ) relaxations and vibrations, and single points in four functionals, in PySCF (14 atoms): 213 s on 4 vCPUs (AMD EPYC).", "ωB97X-D3(BJ) relaxations and vibrations, and single points in four functionals, in PySCF (14 atoms): 279 s on 8 vCPUs (Intel Xeon).", "search for a reaction's path, with the learned potential OrbMol-v2, 2 runs (24 atoms): 612 to 969 s each on 16 vCPUs (AMD EPYC, Intel Xeon).", "ωB97X-D3(BJ) saddle search and vibrations, and single points in four functionals, in PySCF, 2 runs (24 atoms): 2,297 to 7,964 s each on 32 vCPUs (AMD EPYC).", "ωB97X-D3(BJ) relaxation of a complex, its vibrations, and single points in four functionals, in PySCF, 3 runs (24 atoms): 3,583 to 5,697 s each on 32 vCPUs (AMD EPYC, Intel Xeon).", "CCSD(T) in a triple-zeta basis, and MP2 in that and a quadruple-zeta one, in PySCF, 2 runs (10 atoms): 2,489 to 4,893 s each on 32 vCPUs (Intel Xeon).", "CCSD(T) in a triple-zeta basis, and MP2 in that and a quadruple-zeta one, in PySCF (14 atoms): 525 s on 8 vCPUs (Intel Xeon).", "CCSD(T) in a triple-zeta basis, and MP2 in that and a quadruple-zeta one, in PySCF (14 atoms): 504 s on 16 vCPUs (AMD EPYC)."]}